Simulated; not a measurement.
{"formula": "FrCaP", "space_group": "P4/nmm", "property": "effective masses", "method": {"name": "r²SCAN+rVV10 without spin–orbit coupling or phonons, as the bare bands' conductivity masses, averaged over each edge's carriers at 300 K", "program": "The DFT code and BoltzTraP2 26.3.1", "known_error": "In our tests against HSE06 with spin–orbit coupling, r²SCAN's mean masses were 8% off for the electrons of 12 semiconductors and 13% off for the holes of nine, which were mostly too light."}, "notes": ["A carrier's mass is the harmonic mean over directions.", "The distance to the next band is the least at one k-point, among the states within 0.1 eV of the edge.", "Spin–orbit coupling on its heavy atoms can change the masses markedly.", "Coordinates of k are in the reciprocal axes of the conventional cell.", "The remaining notes are on the crystal's structure and ground state.", "Nearly all the compounds of Fr from which the hull is built are copies of like elements' compounds, so a missing competing phase is likelier than usual.", "The gap in r²SCAN+rVV10 is typically 20 to 30% too narrow, by our tests."], "caution": "Some of these results are doubtful; see the notes after them.", "structure": {"origin_choice": 2, "cell": {"a": 5.067, "c": 8.199}, "sites": [["Fr", "2c", 0.25, 0.25, 0.3732], ["Ca", "2a", 0.75, 0.25, 0], ["P", "2c", 0.25, 0.25, 0.83]], "relaxed_in": "r²SCAN+rVV10", "starting_structure": "a guess, made by putting other elements into another crystal's structure, with its cell estimated from like compounds, by learned potentials and a fit to DFT's volumes"}, "values": {"electron_mass_mₑ": 0.5, "electron_masses_by_direction_mₑ": {"in the ab plane": 0.41, "along c": 0.94}, "electron_density_of_states_mass_mₑ": 0.62, "effective_density_of_conduction_states_at_300_K_per_cm3": 1.2e+19, "conduction_bottom_at": "Γ", "distance_to_the_next_conduction_band_eV": 0.03, "hole_mass_mₑ": 1.4, "hole_masses_by_direction_mₑ": {"in the ab plane": 4.3, "along c": 0.61}, "hole_density_of_states_mass_mₑ": 5.2, "effective_density_of_valence_states_at_300_K_per_cm3": 3e+20, "valence_top_at": "near k = (0.46, 0.46, 0)", "distance_to_the_next_valence_band_eV": 0.0}, "ground_state": {"method": "r²SCAN+rVV10", "program": "dft", "energy_above_hull_meV_per_atom": 0, "magnetic_order": "none"}, "notes_on_the_results": {"notes": ["HSE06 puts the valence top near k = (0.4, 0.4, 0), so the holes' masses may differ from these."]}, "run_times": {"this_property": ["r²SCAN+rVV10 single point with band energies, 2 runs (6 atoms, 75 k-points): 15 s (bands at 1 k-point) and 17 s (bands at 39 k-points) on 4 vCPUs (Intel Xeon).", "r²SCAN+rVV10 single point with band energies, 5 runs (6 atoms, 75 k-points): from 8 s (bands at 201 k-points) to 16 s (bands at 249 k-points) on 16 vCPUs, summing to 62 s.", "BoltzTraP2, band interpolation and Boltzmann transport (6 atoms, 7 bands, 689 irreducible k-points): 17 s on 4 vCPUs (Intel Xeon).", "Together these used 20 vCPU-minutes."]}}